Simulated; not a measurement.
{"material": "amorphous Ge₃₀Si₆Se₆₄", "family": "chalcogenide glasses", "design": {"Ge": 30, "As": 0, "Sb": 0, "Si": 6, "Ga": 0, "chalcogens": {"Se": 100}}, "nominal_atomic_percent": {"Ge": 30, "Si": 6, "Se": 64.0}, "method": "One small cell of this glass, which a learned potential quenched from the melt. r²SCAN-D3 in the DFT code relaxed the atoms without spin, in a cell whose volume the potential had set, and HSE06 was run on the result. A gap lies between a cell's highest filled and lowest empty levels at Γ. The gap without tail states leaves about four orbitals per hundred atoms out of each band. The formation energy is from the elements' crystals, with no correction. The quench is many orders of magnitude faster than any real melt's, and the glass has no hydrogen or pores, so a deposited film may be denser or lighter. This composition may crystallise or unmix when it is really melted. In tests r²SCAN-D3 lowered the potential's resting cells by 20 to 75 meV/atom, so the potential's structures are approximate.", "check_against_measurements": "None of these values has been checked against measurements.", "atoms_in_the_cell": {"Ge": 24, "Se": 51, "Si": 5}, "shows_crystalline_order": false, "formation_energy_ev_per_atom": -0.221, "r2scan_gap_ev": 0.46, "r2scan_gap_without_tail_states_ev": 1.45, "hse06_gap_ev": 0.761, "hse06_gap_without_tail_states_ev": 1.919, "relaxation": {"converged": true, "steps": 10, "energy_change_ev": -1.295, "largest_force_left_ev_per_angstrom": 0.038}, "structure_from_the_learned_potential": {"cubic_cell_side_angstrom": 13.513, "positions_angstrom": {"Ge": [[11.314, 0.958, 9.161], [7.133, 1.123, 0.262], [3.555, 5.08, 1.876], [6.457, 5.067, 0.006], [6.768, 7.965, 4.626], [2.378, 6.643, 4.922], [12.188, 10.7, 8.557], [0.21, 0.63, 6.705], [9.71, 4.361, 12.352], [2.426, 10.447, 13.36], [5.375, 10.029, 10.596], [3.723, 7.154, 12.857], [1.283, 9.506, 2.647], [10.661, 3.214, 6.417], [7.897, 7.394, 11.553], [8.275, 10.851, 1.168], [5.576, 12.691, 8.284], [3.035, 1.88, 7.837], [4.147, 1.465, 2.132], [11.076, 8.044, 9.703], [9.924, 0.438, 1.706], [2.848, 5.559, 7.858], [10.545, 3.912, 2.844], [12.822, 12.142, 11.982]], "Se": [[6.22, 10.354, 4.209], [5.545, 12.534, 10.607], [10.993, 8.941, 7.527], [5.811, 6.232, 11.32], [2.328, 11.532, 1.956], [7.647, 11.933, 7.361], [1.983, 2.577, 5.724], [7.781, 9.718, 11.332], [9.013, 1.58, 9.308], [1.795, 1.636, 2.208], [13.182, 7.058, 10.235], [11.715, 5.92, 3.161], [8.649, 6.393, 0.149], [2.952, 4.694, 13.165], [2.749, 3.723, 9.335], [4.743, 9.981, 13.048], [3.179, 7.489, 9.193], [4.849, 7.059, 1.613], [1.724, 0.069, 8.554], [10.95, 3.056, 0.687], [12.345, 2.889, 8.127], [1.538, 5.447, 3.074], [7.488, 2.982, 12.254], [4.438, 0.102, 4.051], [8.666, 2.055, 7.028], [7.748, 1.419, 2.488], [6.759, 8.307, 7.1], [9.283, 6.454, 9.854], [12.279, 0.865, 11.326], [2.691, 8.936, 4.523], [5.348, 1.457, 7.603], [4.855, 0.491, 0.095], [8.397, 4.674, 3.538], [1.227, 8.438, 0.462], [9.241, 8.362, 4.335], [9.708, 11.763, 3.142], [11.403, 2.268, 4.338], [4.237, 5.546, 5.949], [11.344, 10.533, 10.818], [4.159, 11.096, 7.234], [8.758, 12.934, 13.134], [1.609, 11.663, 11.487], [12.558, 9.618, 3.469], [12.591, 12.488, 0.898], [10.29, 5.592, 6.616], [10.262, 9.558, 0.433], [11.45, 12.715, 7.464], [5.163, 3.533, 2.737], [0.935, 12.582, 4.906], [0.959, 10.127, 8.103], [0.69, 6.303, 6.801]], "Si": [[11.406, 10.805, 1.895], [1.021, 7.884, 8.568], [9.845, 6.196, 4.448], [6.214, 10.398, 6.473], [2.264, 0.773, 4.278]]}}, "structure_relaxed_by_dft": {"cubic_cell_side_angstrom": 13.513, "positions_angstrom": {"Ge": [[11.233, 0.952, 9.179], [7.33, 1.099, 0.439], [3.639, 5.035, 1.843], [6.243, 4.801, 13.452], [6.72, 7.833, 4.788], [2.236, 6.581, 4.76], [11.916, 10.762, 8.487], [0.198, 0.85, 6.547], [9.742, 4.316, 12.549], [2.46, 10.344, 13.331], [5.382, 9.958, 10.51], [3.695, 6.997, 12.715], [1.278, 9.482, 2.559], [10.78, 3.335, 6.53], [7.819, 7.309, 11.745], [8.297, 10.8, 1.082], [5.556, 12.76, 8.304], [3.039, 1.916, 7.802], [4.341, 1.521, 2.258], [10.841, 8.139, 9.703], [10.148, 0.44, 1.888], [2.761, 5.663, 7.758], [10.788, 4.074, 2.942], [12.855, 11.965, 12.019]], "Se": [[6.143, 10.177, 4.156], [5.506, 12.44, 10.618], [10.334, 9.188, 7.67], [5.838, 6.097, 11.238], [2.512, 11.386, 1.942], [7.539, 12.006, 7.253], [2.172, 2.575, 5.647], [7.72, 9.632, 11.568], [8.915, 1.549, 9.131], [1.975, 1.592, 2.199], [12.998, 7.153, 9.995], [11.802, 6.201, 3.242], [8.559, 6.268, 0.263], [3.176, 4.386, 13.169], [2.694, 3.876, 9.215], [4.718, 9.867, 12.95], [2.942, 7.714, 8.96], [4.803, 7.051, 1.456], [1.65, 0.238, 8.561], [11.146, 3.227, 0.803], [12.245, 2.985, 8.396], [1.517, 5.275, 2.962], [7.688, 2.782, 12.275], [4.59, 0.09, 4.134], [8.975, 1.783, 6.801], [7.914, 1.403, 2.662], [6.457, 8.386, 7.233], [9.31, 6.425, 10.069], [12.19, 0.686, 11.334], [2.747, 8.797, 4.321], [5.361, 1.595, 7.87], [5.012, 0.615, 0.183], [8.602, 4.718, 3.625], [1.112, 8.424, 0.428], [9.194, 8.426, 4.581], [9.78, 11.66, 3.128], [11.717, 2.473, 4.493], [4.138, 5.642, 5.864], [11.173, 10.572, 10.818], [4.078, 11.371, 7.079], [8.925, 12.972, 13.228], [1.622, 11.613, 11.47], [12.65, 9.665, 3.542], [12.71, 12.31, 0.854], [10.36, 5.654, 6.721], [10.349, 9.471, 0.353], [11.528, 12.814, 7.399], [5.215, 3.616, 2.93], [0.911, 12.646, 4.839], [0.604, 10.17, 7.763], [0.574, 6.261, 6.654]], "Si": [[11.418, 10.684, 1.895], [0.787, 7.997, 8.338], [9.942, 6.339, 4.553], [6.077, 10.438, 6.388], [2.395, 0.68, 4.261]]}}, "run_times": ["a learned potential's quench at 0.5 K/ps in LAMMPS, 4 melts to a run, 4 runs (400 atoms): 7,572 to 7,704 s each on 4 vCPUs (Intel Xeon).", "a learned potential's quench of 6 small cells in LAMMPS (80 atoms): 243 s on 4 vCPUs (AMD EPYC).", "r²SCAN-D3 relaxation, 6 runs (79 to 81 atoms): 87 to 284 s each on 16 vCPUs (AMD EPYC, Intel Xeon).", "r²SCAN-D3 single point, 6 runs (79 to 81 atoms): 9 to 32 s each on 16 vCPUs (AMD EPYC, Intel Xeon).", "HSE06 single point, 6 runs (79 to 81 atoms): 27 to 104 s each on 16 vCPUs (AMD EPYC, Intel Xeon)."]}